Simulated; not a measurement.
{"film": "amorphous In–Ga–Zn oxide (In:Ga:Zn = 1:2:1)", "defect": "two H in an oxygen vacancy", "series": "Pairs of H in oxygen vacancies in amorphous In–Ga–Zn oxide (In:Ga:Zn = 1:2:1), from site to site", "method": "Plane-wave PAW DFT in our DFT code, at the one k-point (¼, ¼, ¼) and at the film's own fixed lattice. r²SCAN found the structures, with the middle of a smooth cutoff at 330 eV in the searches and then at 540 eV. HSE06, DD-PBE0 and HISS are single points at those structures, at 510 eV. DD-PBE0 has 1/ε∞ = 0.287 of exact exchange, by the film's calculated ε∞, and HISS is a double range-separated hybrid. An even number of electrons was relaxed without spin, and then tested for a lower magnetic state in r²SCAN, but in the hybrids only at saddles with a narrow gap. \"HSE06, relaxed\" is no single point, but has each structure converged again in HSE06. At each charge DFT relaxed starting structures about the site, and for a full shell that stayed there a learned potential proposed more. The lowest form at the site was taken, which needn't be the lowest in the cell. Where hops were searched, it then settled, step by step, into any lower minimum that it reaches with its electrons kept, either over less than 0.2 eV or, if that minimum is no hop away, by a way no higher than its lowest hop. Values are for the settled form unless they say otherwise. At charge 0 only forms with both H on metals were searched, and others may lie lower. At +2, which was searched less widely, the pair is H₂, or one H on metal with a hydroxyl near it. A hop moves an O or H by over 1.5 Å to another site, or changes what an H is bonded to. It keeps any trapped electrons at every minimum and saddle on its way, and in r²SCAN has a barrier back of at least 0.15 eV. Its barrier is r²SCAN's highest saddle over the start, with no zero-point energy or correction for images. Where it has several, those within 0.1 eV of that one were tested too, and some lower ones, as where its prefactor is large. Its rate adds the waiting time over any of them that lengthens the wait by a quarter or more in some method. An untested one may still be the slowest. A rate is along that one way, and counts no time in any minimum but the start. A hop's end may fall further. A single hop may be undone, so these aren't the activation energies of diffusion. Climbing-image nudged elastic bands (NEBs) ran towards the likeliest neighbouring minima. A saddle was sought at each hump, and any that converged was relaxed down both sides, until saddles, or NEBs with no hump, joined the two ends, or a few rounds had run. The lowest hops found are given, with each sort of end in turn. Rates are from harmonic transition-state theory with quantum modes and no thermal expansion, times Skodje and Truhlar's tunnelling factor for a parabolic barrier. A prefactor is one saddle's rate divided by exp(−barrier/kT), so it includes the zero-point energy, which the barrier leaves out. Every method's rate has r²SCAN's prefactor, in which any other mode within 15 cm⁻¹ of zero counts as 15. The modes are the whole cell's, at the lower cutoff. Structures and charges are r²SCAN's. In, Ga and Zn count as bonded to O within 2.65, 2.35 and 2.5 Å, and to H within 2.45, 2.2 and 2.25. A bond to O is broken or made if it passes that by 0.15 Å on both sides. Coordinates are in Å from the O, the vacant site, the H or the middle of two H.", "film's_making": "The film is modelled by 8 cubic, periodic and stoichiometric cells of 171 atoms, with no surface and no hydrogen of their own. A learned potential cooled each from a melt, at 10 K/ps from 1,900 to 700 K, at no pressure. r²SCAN relaxed the cells to zero pressure, though a cube keeps a shear stress of about 1 GPa, and aged them: it put a vacancy (neutral, and +2) or a proton at each O, or a hydride beside each metal atom, relaxed, undid that and relaxed again, and kept any form that was over 0.04 eV lower with no O–O or metal–metal bond. A wider search can still find lower ones. A sputtered or ALD film isn't made so, and its structure may differ.", "known_errors": "At 34 sites r²SCAN's search was repeated with twice the effort and another seed. Of their 50 lowest barriers, 37 stayed within 0.05 eV. The rest moved by a median of 24%, and three several-fold, mostly as the defect began in another form. At the full cutoff and with opposite finite differences, 12 hops' r²SCAN prefactors moved by 0.08 of a decade (root mean square; 20%), but the harmonic approximation itself wasn't tested. Converged again in cells eight times as large, in r²SCAN at the lower cutoff, 61 barriers moved by 0.10 eV (root mean square; 12% of their mean), and most where the defect rearranges the film widely. Nine more had saddles whose filled level lay over r²SCAN's conduction edge or within 0.3 eV of it, and at least four of those ionised. Even with their electrons kept at the defect, the nine fell by 25% on average (17% in HSE06 at those structures), and two by over 75%. At the same structures, 31 r²SCAN barriers differed in VASP by 0.05 eV (root mean square; 6%). Against the RPA at the same structures, 36 barriers of defects with H were on average 12% lower in r²SCAN, and 7 to 8% in HSE06 and DD-PBE0, while HISS's scattered by 12%. For 24 of bare vacancies, the root mean square difference was 5% in HSE06 and DD-PBE0, 10% in r²SCAN and 14% in HISS.", "lab_check": "We found no measured barrier or rate that is known to be this defect's, so these values are unchecked. Models of films' anneals and transistors' drift that were built on like calculations have missed their tests against measurements.", "cell": {"atoms": "In18 Ga36 Zn18 O99", "side_Å": 12.93, "film's_density_g/cm³": 5.66}, "site": "cell 8, site 113 (Ga2Zn), an O that was chosen at random, apart from its cell's others", "charges": [{"charge": "0", "start": {"vacant_O_site_in_the_perfect_film": {"its_metals_(and_how_many_O_each_has)": "Ga at 1.84 Å (4 O), Zn at 1.88 Å (4 O), Ga at 1.88 Å (4 O)", "Bader_charge_e": -1.3, "electron's_potential_energy_over_the_mean_at_O_eV": -0.23}, "hydrogen_is": "two H on metals", "hydrogen": [{"nearest_O_Å": 2.451, "its_metals": "Ga at 1.61 Å (3 O), Zn at 1.78 Å (3 O)", "other_H_Å": 2.235, "Bader_charge_e": -0.44}, {"nearest_O_Å": 2.471, "its_metals": "Ga at 1.60 Å (3 O), Zn at 1.66 Å (3 O)", "other_H_Å": 2.235, "Bader_charge_e": -0.43}]}, "search": "31 relaxations at neighbouring places, 15 NEBs and 16 saddles", "hops": [{"hop": "H moves among the metals", "saddles_on_the_way": 2, "at_the_highest": "a rearrangement on the way", "H_moves_Å": [2.09, 0.89], "film's_change": {"furthest_move": "Ga by 1.23 Å", "move_over_0.5_Å": "1 Ga, 1 Zn and 3 O", "bonds_broken": "2 Ga–O and 3 Zn–O", "bonds_made": "2 In–O, 1 Ga–O and 2 Zn–O"}, "saddle": {"its_unstable_mode_moves_most": "Ga", "hydrogen": [{"nearest_O_Å": 2.334, "its_metals": "Zn at 1.66 Å (2 O), Ga at 1.94 Å (3 O), Ga at 2.07 Å (4 O)", "other_H_Å": 2.255, "Bader_charge_e": -0.49}, {"nearest_O_Å": 2.564, "its_metals": "Ga at 1.58 Å (3 O), Zn at 1.71 Å (2 O)", "other_H_Å": 2.255, "Bader_charge_e": -0.43}], "moving_O's_metals": "Ga at 1.92 Å (5 O), In at 2.16 Å (5 O), In at 2.31 Å (5 O)", "atoms_within_3.5_Å_of_the_moving_O_xyz": "O 0.00 0.00 0.00; Ga 1.26 -0.27 -1.43; In -0.64 1.56 1.35; In 1.40 -1.08 1.48; Ga -2.37 -0.62 -0.34; O 1.92 -1.79 -0.40; O -2.55 0.94 0.58; O 1.30 0.95 2.27; O 0.29 -1.01 -2.87; O 1.07 1.42 -2.54; O 0.70 3.02 0.69; O -2.29 -2.14 0.66; O -0.15 -1.57 2.85; O -2.45 -1.07 -2.08; Ga -1.05 -2.22 -2.49", "imaginary_wavenumber_cm⁻¹": 118}, "end": {"hydrogen_is": "two H on metals", "hydrogen": [{"nearest_O_Å": 2.647, "its_metals": "Zn at 1.64 Å (3 O), Zn at 1.95 Å (3 O)", "other_H_Å": 3.47, "Bader_charge_e": -0.43}, {"nearest_O_Å": 2.629, "its_metals": "Ga at 1.61 Å (3 O), Zn at 1.83 Å (3 O)", "other_H_Å": 3.47, "Bader_charge_e": -0.42}]}, "end_over_the_start_eV": {"r²SCAN": -0.23, "HSE06": -0.23, "DD-PBE0": -0.24, "HISS": -0.21, "HSE06, relaxed": -0.23}, "barrier_eV": {"r²SCAN": 0.28, "HSE06": 0.28, "DD-PBE0": 0.29, "HISS": 0.32, "HSE06, relaxed": 0.29}, "barrier's_range_across_methods": {"eV": 0.03, "percent_of_their_mean": 11}, "zero-point_change_eV": -0.03, "rates": {"100 °C": {"prefactor_THz": 13.0, "log10_of_the_rate_per_second": {"r²SCAN": 9.3, "HSE06": 9.3, "DD-PBE0": 9.3, "HISS": 8.9, "HSE06, relaxed": 9.2}, "range_in_decades": 0.4, "H's_rate_over_D's": 1.3}, "250 °C": {"prefactor_THz": 11.0, "log10_of_the_rate_per_second": {"r²SCAN": 10.3, "HSE06": 10.3, "DD-PBE0": 10.3, "HISS": 10.0, "HSE06, relaxed": 10.3}, "range_in_decades": 0.3, "H's_rate_over_D's": 1.2}, "400 °C": {"prefactor_THz": 10.0, "log10_of_the_rate_per_second": {"r²SCAN": 10.9, "HSE06": 10.9, "DD-PBE0": 10.9, "HISS": 10.6, "HSE06, relaxed": 10.8}, "range_in_decades": 0.2, "H's_rate_over_D's": 1.1}}}, {"hop": "from two H on metals to H₂", "saddles_on_the_way": 2, "H_moves_Å": [1.89, 4.0], "film's_change": {"furthest_move": "Ga by 1.17 Å", "move_over_0.5_Å": "2 Ga and 2 O", "bonds_broken": "1 In–O and 1 Zn–O", "bonds_made": "1 In–O, 1 Ga–O and 1 Zn–O"}, "saddle": {"its_unstable_mode_moves_most": "H", "hydrogen": [{"nearest_O_Å": 2.364, "its_metals": "Ga at 1.69 Å (4 O)", "other_H_Å": 1.097, "Bader_charge_e": -0.34}, {"nearest_O_Å": 2.803, "its_metals": "Zn at 1.81 Å (3 O), Ga at 1.88 Å (3 O)", "other_H_Å": 1.097, "Bader_charge_e": -0.13}], "atoms_within_3.5_Å_of_the_moving_H_xyz": "H 0.00 0.00 0.00; H 0.56 -0.13 0.93; Zn -1.29 -1.09 -0.64; Ga -0.46 1.24 -1.32; Ga 0.74 0.72 2.38; O 2.42 -0.70 -1.24; O -1.17 0.63 2.49; Ga 2.89 -0.22 0.46; O 0.65 2.71 -0.91; O -2.90 -0.67 0.59; O 2.40 1.27 1.41; O 0.14 0.89 -3.03; O -2.18 1.96 -1.22; O -1.10 -3.04 -0.22; O 2.41 -1.75 1.40; Zn 1.90 0.29 -2.89", "imaginary_wavenumber_cm⁻¹": 740}, "end": {"hydrogen_is": "H₂", "hydrogen": [{"nearest_O_Å": 2.04, "other_H_Å": 0.75, "Bader_charge_e": 0.03}, {"nearest_O_Å": 2.183, "its_metals": "Zn at 2.19 Å (3 O)", "other_H_Å": 0.75, "Bader_charge_e": -0.06}], "trapped_electrons": {"of_the_highest_filled_level": "Ga with 3 O has 24% (and gains 0.70 e), Zn with 3 O has 23% (and gains 0.46 e)", "closest_of_those_metals": "Ga–Zn at 2.42 Å, against 3.04 in the perfect film"}}, "end_over_the_start_eV": {"r²SCAN": -0.31, "HSE06": -0.3, "DD-PBE0": -0.27, "HISS": -0.17, "HSE06, relaxed": -0.29}, "barrier_eV": {"r²SCAN": 0.74, "HSE06": 0.82, "DD-PBE0": 0.88, "HISS": 1.05, "HSE06, relaxed": 0.82}, "barrier's_range_across_methods": {"eV": 0.32, "percent_of_their_mean": 37}, "zero-point_change_eV": -0.1, "rates": {"100 °C": {"prefactor_THz": 51.0, "log10_of_the_rate_per_second": {"r²SCAN": 3.8, "HSE06": 2.7, "DD-PBE0": 1.8, "HISS": -0.5, "HSE06, relaxed": 2.6}, "range_in_decades": 4.3, "H's_rate_over_D's": 3.0}, "250 °C": {"prefactor_THz": 19.0, "log10_of_the_rate_per_second": {"r²SCAN": 6.2, "HSE06": 5.4, "DD-PBE0": 4.8, "HISS": 3.2, "HSE06, relaxed": 5.4}, "range_in_decades": 3.0, "H's_rate_over_D's": 2.2}, "400 °C": {"prefactor_THz": 12.0, "log10_of_the_rate_per_second": {"r²SCAN": 7.6, "HSE06": 7.0, "DD-PBE0": 6.5, "HISS": 5.2, "HSE06, relaxed": 6.9}, "range_in_decades": 2.4, "H's_rate_over_D's": 1.8}}}, {"hop": "from two H on metals to one H on metal and a hydroxyl", "saddles_on_the_way": 1, "H_moves_Å": [1.47, 0.58], "film's_change": {"furthest_move": "Zn by 0.69 Å", "move_over_0.5_Å": "1 Zn, 1 In and 1 O", "bonds_broken": "1 In–O and 2 Zn–O", "bonds_made": "1 In–O and 1 Zn–O"}, "saddle": {"its_unstable_mode_moves_most": "H", "hydrogen": [{"nearest_O_Å": 1.375, "next_O_Å": 2.66, "between_those_O_Å": 2.83, "nearest_O's_metals": "Ga at 1.88 Å (4 O), Zn at 2.10 Å (5 O), Ga at 2.14 Å (6 O)", "its_metals": "Zn at 1.82 Å (2 O), Ga at 1.95 Å (3 O)", "other_H_Å": 2.736, "Bader_charge_e": 0.01}, {"nearest_O_Å": 2.528, "its_metals": "Ga at 1.60 Å (3 O), Zn at 1.72 Å (2 O)", "other_H_Å": 2.736, "Bader_charge_e": -0.42}], "atoms_within_3.5_Å_of_the_moving_H_xyz": "H 0.00 0.00 0.00; O -0.57 0.70 1.04; Zn -0.70 -1.03 -1.34; Ga 1.74 -0.41 -0.77; Ga 1.20 1.08 1.52; O -2.54 -0.50 -0.60; O 2.42 1.14 0.12; H -0.43 -0.02 -2.70; Ga -2.48 -0.21 1.39; O 2.37 -1.80 0.31; O -1.63 -1.88 1.74; Zn -1.27 2.65 1.36; Ga -0.29 1.57 -2.85; O 2.18 -0.04 2.56; O -0.84 -2.97 -1.37", "imaginary_wavenumber_cm⁻¹": 1198}, "end": {"hydrogen_is": "one H on metal and a hydroxyl", "hydrogen": [{"nearest_O_Å": 0.982, "next_O_Å": 2.33, "between_those_O_Å": 2.86, "nearest_O's_metals": "Ga at 1.91 Å (4 O), Zn at 2.16 Å (5 O), Ga at 2.32 Å (6 O)", "other_H_Å": 3.243, "Bader_charge_e": 0.52}, {"nearest_O_Å": 2.475, "its_metals": "Ga at 1.60 Å (3 O), Zn at 1.81 Å (2 O)", "other_H_Å": 3.243, "Bader_charge_e": -0.42}], "trapped_electrons": {"of_the_highest_filled_level": "Ga with 3 O has 20% (and gains 0.71 e), Zn with 2 O has 16% (and gains 0.52 e)", "closest_of_those_metals": "Ga–Zn at 2.45 Å, against 3.31 in the perfect film"}}, "end_over_the_start_eV": {"r²SCAN": 0.25, "HSE06": 0.19, "DD-PBE0": 0.23, "HISS": 0.38, "HSE06, relaxed": 0.19}, "barrier_eV": {"r²SCAN": 0.89, "HSE06": 0.91, "DD-PBE0": 0.95, "HISS": 1.09, "HSE06, relaxed": 0.91}, "barrier's_range_across_methods": {"eV": 0.19, "percent_of_their_mean": 20}, "zero-point_change_eV": -0.09, "rates": {"100 °C": {"prefactor_THz": 290.0, "log10_of_the_rate_per_second": {"r²SCAN": 2.4, "HSE06": 2.2, "DD-PBE0": 1.6, "HISS": -0.2, "HSE06, relaxed": 2.2}, "range_in_decades": 2.6, "H's_rate_over_D's": 4.0}, "250 °C": {"prefactor_THz": 90.0, "log10_of_the_rate_per_second": {"r²SCAN": 5.3, "HSE06": 5.2, "DD-PBE0": 4.8, "HISS": 3.5, "HSE06, relaxed": 5.2}, "range_in_decades": 1.9, "H's_rate_over_D's": 2.4}, "400 °C": {"prefactor_THz": 56.0, "log10_of_the_rate_per_second": {"r²SCAN": 7.1, "HSE06": 6.9, "DD-PBE0": 6.6, "HISS": 5.6, "HSE06, relaxed": 6.9}, "range_in_decades": 1.5, "H's_rate_over_D's": 1.9}}}]}], "note_on_the_runs": "A run of rough relaxations has up to four, with the time of all and the steps of the longest.", "run_times": ["rough r²SCAN relaxations of a search, in our DFT code, 8 runs (172 atoms): 279 to 665 s each on 8 vCPUs (AMD EPYC).", "rough r²SCAN bands, with their saddles and descents, in our DFT code, 15 runs (172 atoms): 162 to 1,816 s each on 8 vCPUs (AMD EPYC).", "r²SCAN saddle search and single point, in our DFT code, 3 runs (172 atoms): 218 to 299 s each on 8 vCPUs (AMD EPYC).", "single points in HSE06, DD-PBE0, HISS, with the search for lower states, in our DFT code, 6 runs (172 atoms): 41 to 56 s each on one H200.", "HSE06 saddle search and single point, in our DFT code, 3 runs (172 atoms): 28 to 37 s each on one H200.", "r²SCAN relaxation and single point, in our DFT code, 3 runs (172 atoms): 190 to 254 s each on 8 vCPUs (AMD EPYC).", "HSE06 relaxation and single point, in our DFT code, 3 runs (172 atoms): 21 to 26 s each on one H200.", "the whole cell's rough r²SCAN force constants, by finite differences, in our DFT code, 4 runs (172 atoms): 179 to 201 s each on one H200."]}